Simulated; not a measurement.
{"formula": "Sr3Al4O9", "space_group": "P-1", "property": "dielectric response", "method": {"name": "r²SCAN perturbation theory, at 0 K", "program": "dft", "known_error": "In our tests against measurements, in r²SCAN, electronic permittivities of main-group and closed-shell compounds were typically 4% too high (65 crystals), and static ones under 20 were 4% off (85, mostly measured at room temperature)."}, "notes": ["The indices and the reflectance, at normal incidence, hold well below the gap and above the vibrations, and the polarisability is by Clausius and Mossotti's relation. A single permittivity is a mean over directions, and the single index and the reflectance follow from the mean electronic permittivity. The principal indices are listed lowest first, and the birefringence is their spread.", "Tensors have x along a and y in the plane of a and b, and a Born tensor is that of the atom at its site's listed position, with a row for each direction of the field. An element's sites are numbered in the structure's order.", "The listed frequencies are harmonic, at Γ and transverse, with each degenerate set given once. Stability away from Γ wasn't calculated.", "The remaining notes are on the crystal's structure and ground state.", "The gap in r²SCAN is typically 20 to 30% too narrow, by our tests."], "values": {"static_permittivity": 8.29, "electronic_permittivity": 2.81, "ionic_permittivity": 5.47, "refractive_index": 1.68, "principal_refractive_indices": [1.674, 1.677, 1.681], "birefringence": 0.007, "reflectance_below_the_gap": 0.064, "electronic_polarisability_Å3_per_formula_unit": 20.7, "static_permittivity_tensor": [[8.57, -0.05, 0.25], [-0.05, 8.52, 0.37], [0.25, 0.37, 7.78]], "electronic_permittivity_tensor": [[2.81, 0, -0.01], [0, 2.81, 0], [-0.01, 0, 2.81]], "born_charges_e": [{"site": "Sr1", "mean": 2.41, "tensor": [[2.56, -0.09, -0.12], [-0.08, 2.41, 0.07], [-0.1, 0.06, 2.25]]}, {"site": "Sr2", "mean": 2.38, "tensor": [[2.47, -0.03, -0.02], [-0.03, 2.42, 0.06], [0, 0.06, 2.25]]}, {"site": "Sr3", "mean": 2.39, "tensor": [[2.4, 0.17, -0.03], [0.15, 2.18, -0.04], [-0.01, -0.06, 2.59]]}, {"site": "Al1", "mean": 2.45, "tensor": [[2.41, -0.07, 0.11], [-0.05, 2.33, 0], [0.03, 0.04, 2.59]]}, {"site": "Al2", "mean": 2.48, "tensor": [[2.33, 0.02, 0.09], [-0.04, 2.69, 0.04], [0.08, -0.02, 2.43]]}, {"site": "Al3", "mean": 2.51, "tensor": [[2.45, 0.02, 0.01], [0.02, 2.6, -0.26], [0.01, -0.23, 2.49]]}, {"site": "Al4", "mean": 2.37, "tensor": [[2.23, 0.05, -0.01], [0.06, 2.38, 0.07], [0, 0.08, 2.49]]}, {"site": "O1", "mean": -1.95, "tensor": [[-2.15, 0.1, 0.15], [0.11, -1.74, 0.07], [0.19, 0.06, -1.96]]}, {"site": "O2", "mean": -1.87, "tensor": [[-1.6, 0.31, -0.14], [0.3, -1.75, 0.08], [-0.16, 0.09, -2.26]]}, {"site": "O3", "mean": -1.83, "tensor": [[-2.07, 0.03, 0.13], [0.04, -2.06, 0.13], [0.09, 0.1, -1.37]]}, {"site": "O4", "mean": -1.85, "tensor": [[-1.89, -0.05, 0.06], [-0.04, -2.01, 0.21], [0.05, 0.24, -1.65]]}, {"site": "O5", "mean": -1.86, "tensor": [[-1.7, -0.25, -0.19], [-0.26, -1.8, -0.19], [-0.2, -0.19, -2.08]]}, {"site": "O6", "mean": -1.96, "tensor": [[-1.96, -0.12, 0.15], [-0.09, -1.99, -0.05], [0.16, -0.06, -1.92]]}, {"site": "O7", "mean": -1.89, "tensor": [[-1.8, 0.15, 0.04], [0.16, -2.17, -0.19], [0.07, -0.18, -1.71]]}, {"site": "O8", "mean": -1.9, "tensor": [[-1.88, -0.08, -0.28], [-0.09, -1.62, 0.04], [-0.26, 0, -2.21]]}, {"site": "O9", "mean": -1.87, "tensor": [[-1.81, -0.17, 0.04], [-0.17, -1.87, -0.01], [0.05, 0.01, -1.95]]}], "infrared_active_frequencies_cm-1": [87, 98, 105, 115, 127, 141, 143, 157, 168, 191, 203, 220, 226, 241, 257, 268, 291, 298, 312, 330, 338, 353, 367, 381, 387, 416, 423, 447, 467, 547, 558, 584, 603, 630, 636, 695, 705, 764, 772, 788, 795, 817, 827, 858, 882], "permittivity_that_each_adds": [0.28, 0.34, 0.26, 0.43, 0.24, 0.2, 0.34, 0.43, 0.15, 0.22, 0.05, 0.27, 0.26, 0.07, 0.18, 0.01, 0.03, 0.03, 0.03, 0.09, 0.07, 0.08, 0.08, 0.18, 0.06, 0.03, 0.06, 0.12, 0.01, 0.0, 0.05, 0.09, 0.04, 0.06, 0.07, 0.06, 0.04, 0.04, 0.12, 0.08, 0.07, 0.1, 0.03, 0.02, 0.01], "other_optical_frequencies_cm-1": [70, 84, 87, 97, 114, 118, 126, 137, 144, 148, 153, 169, 194, 207, 223, 233, 239, 247, 255, 264, 284, 312, 324, 333, 336, 362, 380, 399, 417, 445, 470, 495, 534, 553, 606, 635, 645, 672, 690, 702, 760, 771, 775, 783, 799, 834, 861, 864], "highest_polar_longitudinal_frequency_cm-1": 909}, "structure": {"cell": {"a": 6.631, "b": 7.902, "c": 9.542, "alpha": 84.87, "beta": 73.1, "gamma": 73.84}, "sites": [["Sr", "2i", 0.0526, 0.0564, 0.1901], ["Sr", "2i", 0.1812, 0.5686, 0.1693], ["Sr", "2i", 0.3081, 0.2129, 0.4568], ["Al", "2i", 0.2556, 0.7386, 0.4395], ["Al", "2i", 0.3306, 0.5546, 0.7354], ["Al", "2i", 0.3986, 0.1757, 0.8008], ["Al", "2i", 0.4335, 0.8121, 0.9189], ["O", "2i", 0.0265, 0.8097, 0.3748], ["O", "2i", 0.2056, 0.7211, 0.6301], ["O", "2i", 0.2137, 0.3771, 0.7786], ["O", "2i", 0.2586, 0.0194, 0.8881], ["O", "2i", 0.297, 0.6557, 0.901], ["O", "2i", 0.3024, 0.2384, 0.1959], ["O", "2i", 0.3904, 0.5237, 0.3621], ["O", "2i", 0.4152, 0.8036, 0.1064], ["O", "2i", 0.4347, 0.8818, 0.3816]], "relaxed_in": "r²SCAN", "starting_structure": "a guess, made by putting other elements into another crystal's structure, and relaxing or resizing it with learned potentials"}, "ground_state": {"method": "r²SCAN", "program": "dft", "energy_above_hull_meV_per_atom": 0, "magnetic_order": "none"}, "notes_on_the_results": {"notes": ["Of the 5.47 that the ions add to the mean permittivity, 0.43 comes from the vibration at 115 cm⁻¹ (kinetic energy 70% Sr and 20% O). The lowest vibration that adds 0.1 or more is at 87 cm⁻¹ (68% Sr and 28% O), and adds 0.28. The polar vibrations' mean frequency, weighted by what each adds and taken over inverse squares, is 156 cm⁻¹.", "The lowest optical vibration's kinetic energy is 63% Sr and 27% O, and the highest one's 72% O and 28% Al.", "The structure's symmetry forbids piezoelectricity."]}, "run_times": {"this_property": ["r²SCAN DFPT Γ-point phonons, permittivity and Born charges with their ground state (32 atoms, 24 k-points, further k-points of its own for the field's response): 90 s on 16 vCPUs (AMD EPYC)."]}}